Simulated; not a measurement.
{"film": "amorphous In–Zn oxide (In:Zn = 1:5)", "defect": "an added H₂ molecule", "series": "H₂ molecules in amorphous In–Zn oxide (In:Zn = 1:5), from site to site", "method": "Plane-wave PAW DFT in our DFT code, at the one k-point (¼, ¼, ¼) and at the film's own fixed lattice. r²SCAN found the structures, with the middle of a smooth cutoff at 330 eV in the searches and then at 540 eV. HSE06, DD-PBE0 and HISS are single points at those structures, at 510 eV. DD-PBE0 has 1/ε∞ = 0.253 of exact exchange, by the film's calculated ε∞, and HISS is a double range-separated hybrid. An even number of electrons was relaxed without spin, and then tested for a lower magnetic state in r²SCAN, but in the hybrids only at saddles with a narrow gap. \"HSE06, relaxed\" is no single point, but has each structure converged again in HSE06. At each charge DFT relaxed starting structures about the site, and for a full shell that stayed there a learned potential proposed more. The lowest form at the site was taken, which needn't be the lowest in the cell. Where hops were searched, it then settled, step by step, into any lower minimum that it reaches with its electrons kept, either over less than 0.2 eV or, if that minimum is no hop away, by a way no higher than its lowest hop. Values are for the settled form unless they say otherwise. Only intact H₂ was searched, and a split pair may lie lower. Its turning is treated as a harmonic vibration, which is crude in a wide void. A hop moves an O or H by over 1.5 Å to another site, or changes what an H is bonded to. It keeps any trapped electrons at every minimum and saddle on its way, and in r²SCAN has a barrier back of at least 0.15 eV. Its barrier is r²SCAN's highest saddle over the start, with no zero-point energy or correction for images. Where it has several, those within 0.1 eV of that one were tested too, and some lower ones, as where its prefactor is large. Its rate adds the waiting time over any of them that lengthens the wait by a quarter or more in some method. An untested one may still be the slowest. A rate is along that one way, and counts no time in any minimum but the start. A hop's end may fall further. A single hop may be undone, so these aren't the activation energies of diffusion. Climbing-image nudged elastic bands (NEBs) ran towards the likeliest neighbouring minima. A saddle was sought at each hump, and any that converged was relaxed down both sides, until saddles, or NEBs with no hump, joined the two ends, or a few rounds had run. The lowest hops found are given, with each sort of end in turn. Rates are from harmonic transition-state theory with quantum modes and no thermal expansion, times Skodje and Truhlar's tunnelling factor for a parabolic barrier. A prefactor is one saddle's rate divided by exp(−barrier/kT), so it includes the zero-point energy, which the barrier leaves out. Every method's rate has r²SCAN's prefactor, in which any other mode within 15 cm⁻¹ of zero counts as 15. The modes are the whole cell's, at the lower cutoff. Structures and charges are r²SCAN's. In, Ga and Zn count as bonded to O within 2.65, 2.35 and 2.5 Å, and to H within 2.45, 2.2 and 2.25. A bond to O is broken or made if it passes that by 0.15 Å on both sides. Coordinates are in Å from the O, the vacant site, the H or the middle of two H.", "film's_making": "The film is modelled by 6 cubic, periodic and stoichiometric cells of 150 atoms, with no surface and no hydrogen of their own. A learned potential cooled each from a melt, at 30 K/ps from 1,900 to 700 K, at no pressure. Most compositions were cooled more slowly, but those like this one then tend to crystallise. 2 more of this film's cells were dropped for beginning to crystallise. r²SCAN relaxed the cells to zero pressure, though a cube keeps a shear stress of about 1 GPa, and aged them: it put a vacancy (neutral, and +2) or a proton at each O, or a hydride beside each metal atom, relaxed, undid that and relaxed again, and kept any form that was over 0.04 eV lower with no O–O or metal–metal bond. A wider search can still find lower ones. A sputtered or ALD film isn't made so, and its structure may differ.", "known_errors": "At 34 sites r²SCAN's search was repeated with twice the effort and another seed. Of their 50 lowest barriers, 37 stayed within 0.05 eV. The rest moved by a median of 24%, and three several-fold, mostly as the defect began in another form. At the full cutoff and with opposite finite differences, 12 hops' r²SCAN prefactors moved by 0.08 of a decade (root mean square; 20%), but the harmonic approximation itself wasn't tested. Converged again in cells eight times as large, in r²SCAN at the lower cutoff, 61 barriers moved by 0.10 eV (root mean square; 12% of their mean), and most where the defect rearranges the film widely. Nine more had saddles whose filled level lay over r²SCAN's conduction edge or within 0.3 eV of it, and at least four of those ionised. Even with their electrons kept at the defect, the nine fell by 25% on average (17% in HSE06 at those structures), and two by over 75%. At the same structures, 31 r²SCAN barriers differed in VASP by 0.05 eV (root mean square; 6%). Against the RPA at the same structures, 36 barriers of defects with H were on average 12% lower in r²SCAN, and 7 to 8% in HSE06 and DD-PBE0, while HISS's scattered by 12%. For 24 of bare vacancies, the root mean square difference was 5% in HSE06 and DD-PBE0, 10% in r²SCAN and 14% in HISS.", "lab_check": "We found no measured barrier or rate that is known to be this defect's, so these values are unchecked. Models of films' anneals and transistors' drift that were built on like calculations have missed their tests against measurements.", "cell": {"atoms": "In12 Zn60 O78", "side_Å": 12.24, "film's_density_g/cm³": 5.92}, "site": "cell 3, site 132, an O that was chosen beside its cell's widest void", "charges": [{"charge": "0", "start": {"hydrogen_is": "H₂", "hydrogen": [{"nearest_O_Å": 2.12, "other_H_Å": 0.751, "Bader_charge_e": -0.02}, {"nearest_O_Å": 2.055, "other_H_Å": 0.751, "Bader_charge_e": 0.0}]}, "search": "66 relaxations at neighbouring places, 52 NEBs and 66 saddles", "ionising": "It can give electrons to the conduction band, as it becomes two hydroxyls. In r²SCAN the lowest such way found has its top 0.93 eV over the start. That is only an upper bound, and has no rate, since the band lies well over its true edge at this k-point.", "hops": [{"hop": "from H₂ to one H on metal and a hydroxyl", "saddles_on_the_way": 3, "H_moves_Å": [1.53, 0.38], "film's_change": {"furthest_move": "Zn by 1.46 Å", "move_over_0.5_Å": "3 Zn and 1 O", "bonds_broken": "5 Zn–O", "bonds_made": "3 Zn–O"}, "saddle": {"its_unstable_mode_moves_most": "H", "hydrogen": [{"nearest_O_Å": 1.274, "next_O_Å": 2.78, "between_those_O_Å": 3.19, "nearest_O's_metals": "Zn at 1.97 Å (4 O), In at 2.08 Å (5 O), Zn at 2.12 Å (4 O)", "other_H_Å": 0.952, "Bader_charge_e": 0.37}, {"nearest_O_Å": 2.21, "its_metals": "Zn at 1.74 Å (3 O)", "other_H_Å": 0.952, "Bader_charge_e": -0.37}], "atoms_within_3.5_Å_of_the_moving_H_xyz": "H 0.00 0.00 0.00; H 0.70 0.34 0.55; O -1.09 -0.21 -0.63; In -1.46 1.83 -0.37; Zn -1.93 -1.08 0.93; Zn 1.99 0.63 1.68; Zn -0.55 -1.21 -2.41; O -0.97 1.99 1.69; O 0.58 -2.39 -1.35; O 0.46 2.72 -0.59; O 2.56 -1.08 0.76; O -0.54 -2.28 1.71; Zn 1.43 -2.33 1.73; Zn 2.32 2.12 -0.84; In 2.56 -1.60 -1.33; Zn -0.83 -3.21 -0.03; O 2.62 0.49 -1.99", "imaginary_wavenumber_cm⁻¹": 628}, "end": {"hydrogen_is": "one H on metal and a hydroxyl", "hydrogen": [{"nearest_O_Å": 0.974, "next_O_Å": 2.31, "between_those_O_Å": 2.73, "nearest_O's_metals": "In at 2.09 Å (5 O), Zn at 2.15 Å (4 O)", "other_H_Å": 1.835, "Bader_charge_e": 0.56}, {"nearest_O_Å": 2.438, "its_metals": "Zn at 1.71 Å (3 O), Zn at 1.78 Å (4 O)", "other_H_Å": 1.835, "Bader_charge_e": -0.44}]}, "end_over_the_start_eV": {"r²SCAN": 0.28, "HSE06": 0.24, "DD-PBE0": 0.25, "HISS": 0.38, "HSE06, relaxed": 0.24}, "barrier_eV": {"r²SCAN": 0.62, "HSE06": 0.65, "DD-PBE0": 0.66, "HISS": 0.77, "HSE06, relaxed": 0.65}, "barrier's_range_across_methods": {"eV": 0.15, "percent_of_their_mean": 23}, "zero-point_change_eV": -0.06, "other_saddles_that_slow_it": [{"over_r²SCAN's_highest_eV": {"r²SCAN": -0.02, "HSE06": -0.08, "DD-PBE0": -0.09, "HISS": -0.07}, "imaginary_wavenumber_cm⁻¹": 83, "zero-point_change_eV": 0.03, "prefactor_THz": {"100 °C": 1.7, "250 °C": 2.0, "400 °C": 2.1}}], "rates": {"100 °C": {"prefactor_THz": 9.0, "log10_of_the_rate_per_second": {"r²SCAN": 4.0, "HSE06": 4.0, "DD-PBE0": 3.9, "HISS": 2.4, "HSE06, relaxed": 3.9}, "range_in_decades": 1.7, "H's_rate_over_D's": 1.3}, "250 °C": {"prefactor_THz": 4.2, "log10_of_the_rate_per_second": {"r²SCAN": 6.3, "HSE06": 6.2, "DD-PBE0": 6.1, "HISS": 5.1, "HSE06, relaxed": 6.2}, "range_in_decades": 1.2, "H's_rate_over_D's": 1.5}, "400 °C": {"prefactor_THz": 2.7, "log10_of_the_rate_per_second": {"r²SCAN": 7.5, "HSE06": 7.4, "DD-PBE0": 7.4, "HISS": 6.5, "HSE06, relaxed": 7.4}, "range_in_decades": 1.0, "H's_rate_over_D's": 1.5}}, "notes": ["Its rates, and H's over D's (in r²SCAN), count the other saddle given too, while the barrier and the prefactor beside them are those of r²SCAN's highest alone. A height over it is from single points at both saddles, as the search left them, with spin tested only at a narrow gap. Relaxed HSE06 takes HSE06's."]}, {"hop": "H₂ moves to another place", "saddles_on_the_way": 1, "H_moves_Å": [4.01, 3.48], "film's_change": {"furthest_move": "Zn by 1.13 Å", "move_over_0.5_Å": "1 Zn and 2 O", "bonds_broken": "1 Zn–O", "bonds_made": "2 Zn–O"}, "saddle": {"its_unstable_mode_moves_most": "H", "hydrogen": [{"nearest_O_Å": 1.853, "its_metals": "Zn at 2.03 Å (3 O), Zn at 2.19 Å (4 O), In at 2.45 Å (5 O)", "other_H_Å": 0.76, "Bader_charge_e": -0.05}, {"nearest_O_Å": 1.949, "its_metals": "Zn at 2.22 Å (4 O), Zn at 2.22 Å (3 O), In at 2.32 Å (5 O)", "other_H_Å": 0.76, "Bader_charge_e": 0.0}], "atoms_within_3.5_Å_of_the_moving_H_xyz": "H 0.00 0.00 0.00; H -0.50 -0.04 0.57; O 1.23 -0.66 -1.22; Zn 0.26 -2.01 -0.11; Zn 1.33 1.47 -0.92; In -2.04 1.18 -0.68; Zn 0.15 1.46 2.06; O -1.72 1.18 1.48; O 1.74 1.68 0.98; O -0.77 -2.01 1.54; O -0.44 2.47 -1.22; Zn 0.17 -0.44 -2.88; O -3.03 -0.66 -0.37; O -1.70 0.10 -2.63; Zn 0.42 -1.57 2.94; Zn 3.12 0.36 1.32; In -2.96 -0.72 1.72", "imaginary_wavenumber_cm⁻¹": 89}, "end": {"hydrogen_is": "H₂", "hydrogen": [{"nearest_O_Å": 2.124, "other_H_Å": 0.748, "Bader_charge_e": 0.03}, {"nearest_O_Å": 2.134, "its_metals": "Zn at 2.04 Å (4 O), Zn at 2.20 Å (4 O), Zn at 2.24 Å (4 O)", "other_H_Å": 0.748, "Bader_charge_e": -0.06}]}, "end_over_the_start_eV": {"r²SCAN": 0.55, "HSE06": 0.58, "DD-PBE0": 0.58, "HISS": 0.68, "HSE06, relaxed": 0.58}, "barrier_eV": {"r²SCAN": 0.87, "HSE06": 0.85, "DD-PBE0": 0.86, "HISS": 0.86, "HSE06, relaxed": 0.86}, "barrier's_range_across_methods": {"eV": 0.02, "percent_of_their_mean": 2}, "zero-point_change_eV": 0.03, "rates": {"100 °C": {"prefactor_THz": 1.1, "log10_of_the_rate_per_second": {"r²SCAN": 0.3, "HSE06": 0.5, "DD-PBE0": 0.5, "HISS": 0.5, "HSE06, relaxed": 0.4}, "range_in_decades": 0.2, "H's_rate_over_D's": 0.9}, "250 °C": {"prefactor_THz": 1.3, "log10_of_the_rate_per_second": {"r²SCAN": 3.7, "HSE06": 3.9, "DD-PBE0": 3.9, "HISS": 3.8, "HSE06, relaxed": 3.8}, "range_in_decades": 0.2, "H's_rate_over_D's": 1.0}, "400 °C": {"prefactor_THz": 1.3, "log10_of_the_rate_per_second": {"r²SCAN": 5.6, "HSE06": 5.7, "DD-PBE0": 5.7, "HISS": 5.7, "HSE06, relaxed": 5.7}, "range_in_decades": 0.1, "H's_rate_over_D's": 1.0}}}, {"hop": "from H₂ to two hydroxyls", "saddles_on_the_way": 3, "H_moves_Å": [1.58, 3.16], "film's_change": {"furthest_move": "Zn by 1.75 Å", "move_over_0.5_Å": "1 Zn and 1 O", "bonds_broken": "3 Zn–O", "bonds_made": "2 Zn–O"}, "saddle": {"its_unstable_mode_moves_most": "H", "hydrogen": [{"nearest_O_Å": 1.002, "next_O_Å": 2.65, "between_those_O_Å": 3.43, "nearest_O's_metals": "Zn at 1.98 Å (4 O), Zn at 2.02 Å (4 O), In at 2.18 Å (5 O)", "other_H_Å": 1.484, "Bader_charge_e": 0.55}, {"nearest_O_Å": 1.597, "its_metals": "Zn at 1.56 Å (3 O)", "other_H_Å": 1.484, "Bader_charge_e": -0.13}], "atoms_within_3.5_Å_of_the_moving_H_xyz": "H 0.00 0.00 0.00; H -0.24 -1.37 -0.53; Zn -1.25 -0.12 0.93; O 1.09 0.92 -0.72; O -0.03 -2.32 -0.77; Zn -0.05 0.93 -2.26; Zn 1.13 2.82 -0.24; O -1.96 1.37 -1.96; Zn 2.94 0.47 -0.89; O -1.41 -0.71 2.74; O -1.66 1.95 1.90; O -3.17 0.38 0.36; In -2.19 2.41 -0.07; Zn 1.92 -2.66 -0.35; O 0.18 -0.74 -3.40", "imaginary_wavenumber_cm⁻¹": 362}, "end": {"hydrogen_is": "two hydroxyls", "hydrogen": [{"nearest_O_Å": 0.998, "next_O_Å": 2.69, "between_those_O_Å": 3.41, "nearest_O's_metals": "Zn at 2.01 Å (4 O), Zn at 2.02 Å (4 O), In at 2.16 Å (5 O)", "other_H_Å": 2.175, "Bader_charge_e": 0.47}, {"nearest_O_Å": 0.974, "next_O_Å": 2.9, "between_those_O_Å": 3.41, "nearest_O's_metals": "Zn at 2.02 Å (4 O), Zn at 2.07 Å (4 O), Zn at 2.10 Å (4 O)", "other_H_Å": 2.175, "Bader_charge_e": 0.53}], "trapped_electrons": {"of_the_highest_filled_level": "Zn with 2 O has 18% (and gains 0.66 e)"}}, "end_over_the_start_eV": {"r²SCAN": 0.47, "HSE06": 0.45, "DD-PBE0": 0.48, "HISS": 0.76, "HSE06, relaxed": 0.43}, "barrier_eV": {"r²SCAN": 1.21, "HSE06": 1.18, "DD-PBE0": 1.19, "HISS": 1.27, "HSE06, relaxed": 1.19}, "barrier's_range_across_methods": {"eV": 0.09, "percent_of_their_mean": 7}, "zero-point_change_eV": 0.04, "rates": {"100 °C": {"prefactor_THz": 1.5, "log10_of_the_rate_per_second": {"HSE06": -3.8, "DD-PBE0": -3.9, "HISS": -5.0, "HSE06, relaxed": -3.9}, "range_in_decades": 1.2, "H's_rate_over_D's": 1.4}, "250 °C": {"prefactor_THz": 1.6, "log10_of_the_rate_per_second": {"HSE06": 0.8, "DD-PBE0": 0.7, "HISS": -0.1, "HSE06, relaxed": 0.7}, "range_in_decades": 0.8, "H's_rate_over_D's": 1.5}, "400 °C": {"prefactor_THz": 1.5, "log10_of_the_rate_per_second": {"HSE06": 3.3, "DD-PBE0": 3.2, "HISS": 2.7, "HSE06, relaxed": 3.3}, "range_in_decades": 0.7, "H's_rate_over_D's": 1.5}}, "notes": ["At the saddle, in r²SCAN, the highest filled level lies over the conduction edge or within 0.3 eV of it, so in a larger cell the band may take its electrons.", "At the end, in r²SCAN, HSE06 and relaxed HSE06, the highest filled level lies over the conduction edge or within 0.3 eV of it, so in a larger cell the band may take its electrons."]}], "notes": ["It also shifts to and from a neighbouring place, over less than 0.2 eV and with too low a barrier back to count as a hop."]}], "note_on_the_runs": "A run of rough relaxations has up to four, with the time of all and the steps of the longest.", "run_times": ["rough r²SCAN relaxations of a search, in our DFT code, 18 runs (152 atoms): 157 to 2,174 s each on 4 vCPUs (AMD EPYC, Intel Xeon).", "rough r²SCAN bands, with their saddles and descents, in our DFT code, 20 runs (152 atoms): 99 to 2,336 s each on 8 vCPUs (AMD EPYC, Intel Xeon).", "rough r²SCAN bands, with their saddles and descents, in our DFT code, 32 runs (152 atoms): 167 to 6,530 s each on 4 vCPUs (AMD EPYC, Intel Xeon).", "r²SCAN saddle search and single point, in our DFT code, 4 runs (152 atoms): 341 to 590 s each on 8 vCPUs (Intel Xeon).", "single points in HSE06, DD-PBE0, HISS, with the search for lower states, in our DFT code, 6 runs (152 atoms): 479 to 1,793 s each on 16 vCPUs (AMD EPYC, Intel Xeon).", "HSE06 saddle search and single point, in our DFT code, 3 runs (152 atoms): 334 to 1,584 s each on 16 vCPUs (AMD EPYC, Intel Xeon).", "r²SCAN relaxation and single point, in our DFT code, 3 runs (152 atoms): 226 to 285 s each on 8 vCPUs (AMD EPYC, Intel Xeon).", "HSE06 relaxation and single point, in our DFT code, 3 runs (152 atoms): 341 to 713 s each on 16 vCPUs (AMD EPYC, Intel Xeon).", "the whole cell's rough r²SCAN force constants, by finite differences, in our DFT code, 4 runs (152 atoms): 2,354 to 8,522 s each on 16 vCPUs (AMD EPYC, Intel Xeon).", "the whole cell's rough r²SCAN force constants, by finite differences, in our DFT code (152 atoms): 158 s on one H100.", "single points in r²SCAN, HSE06, DD-PBE0, HISS, with the search for lower states, in our DFT code, 2 runs (152 atoms): 41 to 52 s each on one H100."]}